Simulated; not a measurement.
{"material": "Pm-3m ScPt(110) on P2₁/c La₂Si₂O₇(011)", "family": "metals on semiconductors and insulators", "design": {"substrate": "La2Si2O7", "film": "ScPt", "fit": 1}, "method": "One abrupt interface between two stoichiometric slabs in vacuum, at 0 K, with the film strained to the substrate. Indices are on the axes of each space group's standard setting. Each crystal was relaxed beforehand in r²SCAN+rVV10 in VASP. The learned potential PET-MAD ranked its faces and endings, and with D3 chose the arrangement, and but for magnetic metals and some other magnets set the film's thinning and inner displacements and each slab's far face, which DFT holds as they are. r²SCAN+rVV10 in our DFT code (PAW, 480 eV, dipole correction) relaxed up to 6 Å on each side of the interface, and the same atoms of each slab alone, for up to three pairs of endings. The values are those of the pair with the highest work of separation less the cost of its two cuts, which is the potential's less what the bare slabs gain in DFT. Band edges are those of the unstrained bulk crystals in HSE06, plus any spin–orbit shift from r²SCAN in VASP, lined up by the atoms' potentials in each slab's middle, and followed to the interface along any field there.", "check_against_measurements": {"summary": "The barriers were compared with published measurements on 249 pairs, whatever face was measured and with a pair's two barriers related by its measured gap, and were 0.45 eV off for electrons and 0.53 for holes (root mean square), with the largest misses on wide gaps. Their differences between two substrates under one metal beat predicting none, though for electrons only narrowly without the gaps of over 5 eV, but those between two metals on one substrate didn't: they were 0.44 eV off against 0.38, though 70% of those measured at 0.2 eV or more had the right sign. The works were compared with those of 62 pairs, mostly from liquid drops on ceramics or glass and then raised by 28% (the median by which the solid metals' calculated surface energies exceed their liquids' measured surface tensions), and were 0.76 J/m² too high on average, most of all on nitrides, SiC and diamond, and their differences were worse than predicting none (1.04 against 0.54 J/m²). The dipole is unchecked. Where two metals' barriers were calculated to differ by 0.65 eV or more, the measured difference was typically a third of that, so a ranking of metals is the calculation's, and may not hold in real contacts. The 25 electron barriers that were calculated at 0.6 eV or less, with 1.5 eV or more for holes, were 0.5 eV too low on average. About a fifth of the library was added after this comparison: most of its magnets, ordered alloys and semimetals, every crystal of over 24 atoms, and those with Pr, Nd or a noble gas. Eleven electron barriers with those metals, seven of them Cr's, were then 0.77 eV off, or 0.43 without Cr on BN, which was 2.2 eV too low. Three more were stopped unfinished.", "properties": {"electron barrier": {"bar": "missed, with an error in a change of substrate of 0.63 eV, against a bar of 0.40 and 1.31 for predicting no change", "least_change_taken_as_resolved": "0.65 eV"}, "hole barrier": {"bar": "missed, with an error in a change of substrate of 0.80 eV, against a bar of 0.40 and 1.71 for predicting no change", "least_change_taken_as_resolved": "0.8 eV"}}, "failed": {"a barrier's change between two metals on one substrate": "an error of 0.44 eV, against a bar of 0.40 and 0.38 for predicting no change", "work of separation": "an error in a change of 1.04 J/m², against a bar of 0.45 and 0.54 for predicting no change"}}, "known_limit": "Against measurements of liquid metals on crystals with a gap, this method's works of separation did worse than predicting no change. They are those of ideal, clean faces, and can be many times the measured ones, above all on diamond, SiC and nitrides.", "warnings": ["Only those faces of La₂Si₂O₇ that have small cells were tried, so it may have one of lower energy.", "Nothing tests how far the two crystals would react in time, or whether this interface could be grown. Other faces, endings or oxygen contents can give very different values."], "caution": "Some of these results are doubtful; see the notes after them.", "substrate": {"formula": "La2Si2O7", "space_group": "P2_1/c", "lattice_lengths_A": [5.424, 8.746, 14.177], "face": "(011)", "cells_in_the_ending": 1, "outer_planes_before_relaxing": "La, La at 0.4 Å, O₂ at 0.9 Å, O₃ at 1.4 Å (the cut goes through a plane of La₂O, and leaves it partly filled, with La)", "on_the_relaxed_bare_face": "each element's outermost atom lies at a depth of 0.0 Å for La, 0.2 Å for O and 1.2 Å for Si", "hse06_gap_eV": 6.95, "r2scan_rvv10_gap_without_spin_orbit_coupling_eV": 5.57, "spin_orbit_coupling_included": true, "bare_ionisation_energy_eV": 5.21, "bare_electron_affinity_eV": -1.74}, "film": {"formula": "ScPt", "space_group": "Pm-3m", "lattice_lengths_A": [3.282, 3.282, 3.282], "face": "(110)", "cells_in_the_ending": 1, "outer_planes_before_relaxing": "ScPt, ScPt at 2.3 Å", "on_the_relaxed_bare_face": "each element's outermost atom lies at a depth of 0.0 Å for Sc and 0.3 Å for Pt", "note": "The lattice lengths are the unstrained crystal's, and the bare levels the strained film's.", "bare_work_function_eV": 3.75}, "fit": "6 cells of ScPt(110) on 1 of La₂Si₂O₇(011), with [1-11] along [100], in 85.6 Å² and 192 atoms; the film is strained by −1.8% and −4.6% in the plane and +3.5% along its normal", "values": {"electron_barrier_eV": 2.24, "hole_barrier_eV": 4.71, "work_of_separation_J_per_m2": 1.3, "shortest_distance_across_A": 2.11, "interface_dipole_eV": 3.25}, "standard_errors": {"electron_barrier_eV": 0.1, "hole_barrier_eV": 0.1, "interface_dipole_eV": 0.1}, "definitions": {"electron_barrier_eV": "The substrate's conduction edge less the Fermi level.", "hole_barrier_eV": "The Fermi level less the substrate's valence edge.", "work_of_separation_J_per_m2": "The energy to part the interface into two relaxed slabs, with the film still strained.", "shortest_distance_across_A": "The shortest distance between an atom of the substrate and one of the film.", "interface_dipole_eV": "How far joining raises the film's levels against the substrate's, from where a common vacuum level puts them.", "standard_errors": "Rough allowances for tied endings, a field in a slab, charge in r²SCAN's bands or a semimetal's gap on the k-mesh. They aren't statistical, and leave out the method's own error."}, "search": ["the learned potential PET-MAD, with D3's dispersion, relaxed 32 placings, and has a work of separation of 1.35 J/m² for this one", "La₂Si₂O₇ ends, before relaxing and in one cell of its face, in La, La at 0.4 Å, O₂ at 0.9 Å, O₃ at 1.4 Å (the cut goes through a plane of La₂O, and leaves it partly filled, with La)", "ScPt ends, before relaxing and in one cell of its face, in ScPt, ScPt at 2.3 Å"], "other_endings": [], "bonding": "shortest distance across 2.11 Å (Sc–O, the film's atom first); contacts within 1.17 times their covalent radii and 0.7 Å of both atoms' shortest: Sc–O 5.8 per nm² at 2.11–2.20 Å, Pt–La 4.7 per nm² at 2.85–3.76 Å, Sc–La 1.2 per nm² at 3.41 Å", "structure": {"cell_A": [[5.424, 0.0, 0.0], [-0.094, 15.782, 0.0], [0.0, 0.0, 46.08]], "symbols": "La La O O O O O La O Si O O Si O Si Si O O O La O O O O La O O O Si Si O Si O O Si O La O O O O O La La La La O O O O O La O Si O O Si O Si Si O O O La O O O O La O O O Si Si O Si O O Si O La O O O O O La La La La O O O O O La O Si O O Si O Si Si O O O La O O O O La O O O Si Si O Si O O Si O La O O O O O La La Sc Pt Sc Pt Sc Pt Sc Pt Sc Pt Sc Pt Sc Pt Sc Pt Sc Pt Sc Pt Sc Pt Sc Pt Sc Pt Sc Pt Sc Pt Sc Pt Sc Pt Sc Pt Sc Pt Sc Pt Sc Pt Sc Pt Sc Pt Sc Pt Sc Pt Sc Pt Sc Pt Sc Pt Sc Pt Sc Pt", "substrate_atoms": 132, "positions_from_the_learned_potential_A": [[4.16, 8.81, 6.76], [4.36, 2.79, 6.96], [2.6, 10.46, 6.97], [-0.06, 10.71, 7.33], [1.25, 2.45, 7.19], [4.0, 0.8, 7.57], [0.51, 7.66, 7.41], [3.93, 12.67, 7.96], [2.92, 4.25, 8.16], [1.4, 10.67, 8.07], [3.04, 7.55, 8.28], [0.16, 4.46, 8.23], [1.49, 3.54, 8.36], [5.3, 14.54, 8.64], [1.48, 7.85, 8.71], [4.06, 15.57, 8.82], [1.75, 12.05, 8.8], [2.79, 14.56, 8.96], [1.4, 9.43, 9.14], [4.2, 5.78, 9.61], [1.45, 2.93, 9.91], [1.0, 6.94, 9.94], [4.53, 12.32, 10.05], [4.27, 0.71, 10.17], [1.28, 13.65, 10.55], [3.96, 10.02, 11.13], [2.75, 4.85, 11.29], [3.74, 7.36, 11.38], [1.52, 3.78, 11.29], [4.14, 11.61, 11.44], [0.16, 4.64, 11.57], [4.21, 0.27, 11.72], [-0.08, 15.01, 12.07], [2.79, 12.22, 12.1], [3.97, 8.76, 12.12], [2.75, 15.26, 12.15], [1.4, 6.82, 12.27], [-0.04, 11.92, 12.44], [1.87, 2.88, 12.58], [4.5, 1.54, 12.68], [5.34, 8.67, 13.01], [2.75, 8.84, 13.22], [4.08, 3.81, 13.41], [1.36, 0.88, 13.57], [4.07, 13.66, 13.84], [1.35, 10.73, 14.0], [2.68, 5.7, 14.19], [0.09, 5.87, 14.4], [0.93, 13.0, 14.74], [3.55, 11.66, 14.83], [0.04, 2.62, 14.98], [4.02, 7.72, 15.14], [2.58, 15.06, 15.27], [1.45, 5.78, 15.3], [2.63, 2.32, 15.31], [-0.01, 15.32, 15.34], [1.21, 14.27, 15.69], [5.3, 9.88, 15.8], [1.28, 2.92, 15.99], [3.94, 10.74, 16.09], [1.74, 7.15, 16.1], [2.71, 9.69, 16.2], [1.45, 4.51, 16.3], [4.11, 0.99, 16.78], [1.22, 13.83, 17.25], [0.89, 2.11, 17.32], [4.54, 7.59, 17.37], [4.11, 11.64, 17.44], [1.32, 8.71, 17.91], [3.98, 5.18, 18.39], [2.71, 0.0, 18.49], [3.69, 2.54, 18.6], [1.39, 14.73, 18.6], [4.15, 6.77, 18.7], [0.03, 15.59, 18.89], [4.12, 11.21, 19.0], [5.34, 10.16, 19.35], [2.79, 7.38, 19.38], [3.97, 3.91, 19.4], [2.75, 10.42, 19.43], [1.4, 1.97, 19.55], [5.38, 7.08, 19.72], [1.78, 13.81, 19.86], [4.4, 12.47, 19.96], [5.34, 3.82, 20.29], [2.75, 3.99, 20.5], [3.98, 14.75, 20.69], [1.26, 11.81, 20.85], [4.07, 8.82, 21.12], [1.35, 5.88, 21.28], [2.68, 0.85, 21.47], [0.09, 1.02, 21.68], [0.93, 8.15, 22.02], [3.55, 6.81, 22.11], [-0.05, 13.55, 22.26], [4.02, 2.88, 22.42], [2.58, 10.21, 22.55], [1.45, 0.96, 22.56], [2.53, 13.36, 22.52], [0.01, 10.44, 22.62], [1.22, 9.41, 22.98], [5.27, 5.17, 23.25], [1.19, 13.92, 23.24], [3.84, 5.92, 23.41], [1.76, 2.33, 23.33], [2.69, 4.77, 23.28], [1.33, 15.51, 23.6], [4.05, 11.97, 23.94], [1.12, 8.93, 24.59], [0.8, 13.17, 24.58], [4.76, 2.66, 24.71], [3.52, 6.58, 24.9], [1.32, 4.0, 25.05], [3.87, 0.5, 26.02], [2.45, 11.01, 25.44], [3.46, 13.68, 25.59], [1.14, 10.13, 25.72], [4.2, 2.13, 26.11], [5.29, 11.07, 25.77], [3.97, 6.15, 26.44], [-0.03, 5.45, 26.29], [2.73, 2.69, 26.39], [4.11, 14.75, 26.55], [2.73, 5.35, 27.11], [1.49, 12.76, 26.7], [5.32, 2.37, 27.27], [1.25, 9.61, 27.28], [4.14, 7.53, 27.31], [0.26, 14.74, 26.81], [3.22, 14.65, 27.95], [1.25, 7.31, 27.16], [1.7, 0.77, 27.35], [2.37, 12.96, 39.32], [5.08, 12.96, 39.01], [4.18, 11.65, 36.84], [3.27, 14.28, 36.92], [2.36, 12.97, 34.5], [5.08, 12.97, 34.5], [4.37, 11.6, 32.16], [3.24, 14.28, 32.14], [2.56, 13.03, 29.82], [-0.07, 12.81, 29.93], [4.16, 15.59, 39.32], [1.45, 15.59, 39.01], [0.55, 14.28, 36.84], [5.15, 1.13, 36.92], [4.16, 15.6, 34.5], [1.44, 15.6, 34.5], [0.51, 14.25, 32.17], [4.93, 1.2, 32.13], [4.0, 15.55, 29.77], [1.15, 15.68, 30.1], [2.41, 5.07, 39.32], [5.13, 5.07, 39.01], [4.23, 3.76, 36.84], [3.31, 6.39, 36.92], [2.41, 5.08, 34.5], [5.12, 5.08, 34.5], [4.02, 3.83, 32.05], [3.4, 6.48, 32.06], [2.59, 4.89, 29.31], [5.23, 5.28, 29.95], [0.62, 2.44, 39.32], [3.33, 2.44, 39.01], [2.44, 1.13, 36.84], [1.52, 3.76, 36.92], [0.62, 2.44, 34.5], [3.33, 2.44, 34.5], [2.27, 1.14, 32.24], [1.29, 3.67, 32.0], [5.4, 2.72, 29.43], [2.79, 2.25, 29.92], [4.21, 7.7, 39.32], [1.49, 7.7, 39.01], [0.6, 6.39, 36.84], [5.11, 9.02, 36.92], [4.2, 7.71, 34.5], [1.49, 7.71, 34.5], [0.69, 6.33, 32.21], [5.24, 8.97, 32.0], [4.14, 7.81, 29.47], [1.52, 7.56, 29.99], [0.57, 10.33, 39.32], [3.29, 10.33, 39.01], [2.39, 9.02, 36.84], [1.47, 11.65, 36.92], [0.57, 10.34, 34.5], [3.28, 10.34, 34.5], [2.49, 9.06, 32.08], [1.65, 11.66, 32.14], [0.94, 10.18, 29.33], [3.57, 10.49, 29.96]], "relaxed_positions_A": [[4.16, 8.81, 6.76], [4.36, 2.79, 6.96], [2.6, 10.46, 6.97], [-0.06, 10.71, 7.33], [1.25, 2.45, 7.19], [4.0, 0.8, 7.57], [0.51, 7.66, 7.41], [3.93, 12.67, 7.96], [2.92, 4.25, 8.16], [1.4, 10.67, 8.07], [3.04, 7.55, 8.28], [0.16, 4.46, 8.23], [1.49, 3.54, 8.36], [5.3, 14.54, 8.64], [1.48, 7.85, 8.71], [4.06, 15.57, 8.82], [1.75, 12.05, 8.8], [2.79, 14.56, 8.96], [1.4, 9.43, 9.14], [4.2, 5.78, 9.61], [1.45, 2.93, 9.91], [1.0, 6.94, 9.94], [4.53, 12.32, 10.05], [4.27, 0.71, 10.17], [1.28, 13.65, 10.55], [3.96, 10.02, 11.13], [2.75, 4.85, 11.29], [3.74, 7.36, 11.38], [1.52, 3.78, 11.29], [4.14, 11.61, 11.44], [0.16, 4.64, 11.57], [4.21, 0.27, 11.72], [-0.08, 15.01, 12.07], [2.79, 12.22, 12.1], [3.97, 8.76, 12.12], [2.75, 15.26, 12.15], [1.4, 6.82, 12.27], [-0.04, 11.92, 12.44], [1.87, 2.88, 12.58], [4.5, 1.54, 12.68], [5.34, 8.67, 13.01], [2.75, 8.84, 13.22], [4.08, 3.81, 13.41], [1.36, 0.88, 13.57], [4.07, 13.66, 13.84], [1.35, 10.73, 14.0], [2.68, 5.7, 14.19], [0.09, 5.87, 14.4], [0.93, 13.0, 14.74], [3.55, 11.66, 14.83], [0.04, 2.62, 14.98], [4.02, 7.72, 15.14], [2.58, 15.06, 15.27], [1.45, 5.78, 15.3], [2.63, 2.32, 15.31], [-0.01, 15.32, 15.34], [1.21, 14.27, 15.69], [5.3, 9.88, 15.8], [1.28, 2.92, 15.99], [3.94, 10.74, 16.09], [1.74, 7.15, 16.1], [2.71, 9.69, 16.2], [1.45, 4.51, 16.3], [4.11, 0.99, 16.78], [1.22, 13.83, 17.25], [0.89, 2.11, 17.32], [4.54, 7.59, 17.37], [4.11, 11.64, 17.44], [1.32, 8.71, 17.91], [3.98, 5.18, 18.39], [2.71, 0.0, 18.49], [3.69, 2.54, 18.6], [1.39, 14.73, 18.6], [4.15, 6.77, 18.7], [0.03, 15.59, 18.89], [4.12, 11.21, 19.0], [5.34, 10.16, 19.35], [2.79, 7.38, 19.38], [3.97, 3.91, 19.4], [2.75, 10.42, 19.43], [1.4, 1.97, 19.55], [5.38, 7.08, 19.72], [1.78, 13.81, 19.86], [4.4, 12.47, 19.96], [5.34, 3.82, 20.29], [2.75, 3.99, 20.5], [3.98, 14.75, 20.69], [1.26, 11.81, 20.85], [4.07, 8.82, 21.12], [1.35, 5.88, 21.28], [2.68, 0.85, 21.47], [0.09, 1.02, 21.68], [0.93, 8.15, 22.02], [3.55, 6.81, 22.11], [-0.05, 13.55, 22.26], [4.02, 2.88, 22.42], [2.58, 10.21, 22.55], [1.45, 0.96, 22.56], [2.55, 13.36, 22.48], [0.0, 10.45, 22.6], [1.22, 9.42, 22.99], [5.31, 5.19, 23.22], [1.21, 13.91, 23.23], [3.87, 5.92, 23.41], [1.76, 2.34, 23.33], [2.72, 4.77, 23.28], [1.34, 15.5, 23.59], [4.05, 11.97, 23.95], [1.1, 8.99, 24.61], [0.86, 13.11, 24.55], [4.73, 2.81, 24.71], [3.58, 6.57, 24.91], [1.36, 4.02, 25.04], [3.87, 0.57, 25.82], [2.47, 11.03, 25.52], [3.5, 13.73, 25.49], [1.13, 10.19, 25.76], [4.2, 2.17, 26.08], [5.29, 11.15, 25.81], [4.05, 6.14, 26.46], [0.07, 5.49, 26.31], [2.72, 2.71, 26.43], [4.16, 14.86, 26.4], [2.81, 5.32, 27.12], [1.56, 12.87, 26.69], [5.29, 2.34, 27.28], [1.19, 9.61, 27.31], [4.19, 7.5, 27.36], [0.31, 14.85, 26.66], [3.31, 14.79, 27.8], [1.36, 7.34, 27.13], [1.75, 0.81, 27.39], [2.3, 12.87, 39.38], [5.02, 12.86, 39.06], [4.12, 11.55, 36.9], [3.2, 14.18, 36.98], [2.3, 12.87, 34.55], [5.01, 12.87, 34.55], [4.27, 11.5, 32.18], [3.16, 14.19, 32.21], [2.38, 12.85, 29.99], [-0.29, 12.8, 29.96], [4.1, 15.5, 39.38], [1.39, 15.49, 39.06], [0.49, 14.18, 36.9], [5.09, 1.03, 36.98], [4.09, 15.5, 34.55], [1.38, 15.5, 34.55], [0.42, 14.16, 32.24], [4.87, 1.06, 32.13], [3.95, 15.41, 29.72], [1.16, 15.47, 30.09], [2.35, 4.98, 39.38], [5.06, 4.97, 39.06], [4.17, 3.66, 36.9], [3.25, 6.29, 36.98], [2.35, 4.98, 34.55], [5.06, 4.98, 34.55], [3.97, 3.74, 32.05], [3.39, 6.41, 32.15], [2.57, 4.81, 29.25], [5.22, 5.18, 29.98], [0.56, 2.35, 39.38], [3.27, 2.34, 39.06], [2.38, 1.03, 36.9], [1.46, 3.66, 36.98], [0.56, 2.35, 34.55], [3.27, 2.35, 34.55], [2.2, 1.03, 32.24], [1.24, 3.56, 32.16], [5.37, 2.61, 29.46], [2.76, 2.17, 29.97], [4.14, 7.61, 39.38], [1.43, 7.6, 39.06], [0.54, 6.29, 36.9], [5.04, 8.92, 36.98], [4.14, 7.61, 34.55], [1.43, 7.61, 34.55], [0.68, 6.25, 32.2], [5.21, 8.91, 32.05], [4.19, 7.67, 29.5], [1.54, 7.51, 29.97], [0.51, 10.24, 39.38], [3.22, 10.23, 39.06], [2.33, 8.92, 36.9], [1.41, 11.55, 36.98], [0.51, 10.24, 34.55], [3.22, 10.24, 34.55], [2.46, 8.96, 32.1], [1.55, 11.56, 32.25], [0.81, 10.14, 29.31], [3.49, 10.34, 29.96]], "largest_force_eV_per_A": 0.048}, "notes_on_the_results": {"warnings": ["The slab of La₂Si₂O₇ carries a field, by which its levels are put 0.64 eV lower at the interface than in its middle. The values are less sure for that.", "Alone, the slab of La₂Si₂O₇ has states deep in its gap, as a face that isn't fully reconstructed does. Its bare levels, the dipole and the work may therefore be far from a real surface's, and so may the line-up where the crystals hardly bond.", "The joined cell has rearranged, moving an atom of La in La₂Si₂O₇ by 1.3 Å, and another search could end elsewhere."]}, "run_times": ["structure search with the learned potential PET-MAD and D3 (192 atoms): 569 s on 16 vCPUs (AMD EPYC).", "r²SCAN+rVV10 potentials and edges of a bulk crystal in our DFT code (44 atoms): 11 s on 16 vCPUs (AMD EPYC).", "HSE06 band edges of a bulk crystal in our DFT code (44 atoms): 19 s on 60 vCPUs (AMD EPYC).", "r²SCAN+rVV10 relaxation of a slab in our DFT code, 2 runs (192 atoms): 11,164 to 24,478 s each on 16 vCPUs (Intel Xeon).", "r²SCAN+rVV10 single point of a slab in our DFT code (192 atoms): 8,463 s on 16 vCPUs (Intel Xeon).", "r²SCAN+rVV10 relaxation of a slab in our DFT code, 2 runs (60 to 132 atoms): 80 to 412 s each on 16 vCPUs (Intel Xeon).", "r²SCAN+rVV10 single point of a slab in our DFT code, 2 runs (60 to 132 atoms): 104 to 161 s each on 16 vCPUs (Intel Xeon)."]}